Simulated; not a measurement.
{"reaction": "Rh(C2H4)2(acac) + PH3 → RhH(C2H4)2(acac)(PH2)", "what": "Oxidative addition in the gas: the metal inserts into the P–H bond of PH3.", "abbreviations": {"acac": "acetylacetonate, C5H7O2"}, "about": "One reaction of two uncharged molecules in the gas. The first is a precursor for atomic layer or chemical vapour deposition, a fragment of one or the product of its earlier exchanges, and the other a co-reactant, etchant, by-product or radical that it may meet. Such reactions run where doses overlap, and are only analogues of those on a surface. The reaction was listed by rule, so the same pair may react faster in another way, and its molecules may never have been made. Each is taken as a monomer, though some, such as BH3 and many of Al's, dimerise. Formulas show which atoms are joined, and no multiple bonds.", "method": {"program": "PySCF 2.15.1, in Gaussian basis sets with density fitting. Elements beyond Kr have scalar-relativistic core potentials, and lighter ones no relativity.", "search": "The learned potential OrbMol-v2 searched each molecule's shapes, conformers and spins. It sought the path from random guesses with the bonds half made, and by drawing the free molecules together, and followed each saddle down on both sides. Isomers of one complex are taken to interconvert freely.", "structures": "The lowest few forms of each molecule and the lowest path's saddles were relaxed in ωB97X-D3(BJ), in def2-TZVP with def2-SVP on C and H. So were that path's intermediates, and the reactants' complex and the deepest one where the potential binds them by over 34 kJ/mol, in one whole spin. That functional also gave the harmonic vibrations (by finite differences), the dipoles, the Mayer bond orders and the Hirshfeld charges, whose free atoms are spherical, spin-restricted Hartree–Fock ones.", "energies": "Single points on those structures in def2-TZVPD, with no counterpoise correction. ωB97M-V is the main method, and each molecule has the spin that is lowest in it. Open shells are unrestricted, and so is a singlet saddle, pair's complex or molecule with a partly filled d shell, where ωB97X-D3(BJ) finds that lower. Those states were tested for stability only in that functional, from which the others start. The d⁰ molecules of Cr, Ru and Os were tested too, unless a doubt says otherwise, but are taken as open shells only where all four functionals prefer that by 8 kJ/mol or more, since exact exchange favours it. Other singlet molecules are restricted and untested. r²SCAN has no exact exchange, and usually puts barriers too low. Spin–orbit coupling is left out, but for the levels of free O, OH and halogen atoms, which are from separate first-order PBE0 runs in our DFT code.", "thermal_terms": "Ideal gases at 1 bar, of rigid rotors with unscaled harmonic vibrations, each in one conformer. The entropy of modes under about 100 cm⁻¹ is damped by Grimme's formula. All the methods share these terms.", "rates": "Transition-state theory from the free reactants over each saddle, with Eckart's tunnelling. That is in series with their meeting, as hard spheres 5 Å across, and with the products' parting, by detailed balance with such a meeting (or for a single product, with its falling apart at kT/h). They're forward rates, in the limit of high pressure, with any complex in a steady state. An error of 10 kJ/mol changes one eightfold at 300 °C. The shared entropies' error can be tenfold too, and isn't in the spread."}, "known_errors": ["Against measurements on small molecules, ωB97M-V missed three of our five marks. Its reaction enthalpies are off by 7 kJ/mol on average (8%) in 27 cases with no transition metal, which passed, and by 20 (24%) in 14 with one, which missed. Its 16 rates of abstraction are off threefold on average, which passed. Its 12 other rates are off twentyfold, and their changes between like cases by 106%, which missed. The worst are its only two of transition metals: Ti(NMe2)4 with NH3 is ten million times too slow, for no known reason, and Fe(CO)4 with H2, which changes spin, 20,000 times too fast. Its 20 activation energies are off by 7 kJ/mol (42%), which missed. In that order CCSD(T), which lacks that Ti case, is off by 6%, 16%, elevenfold, eightfold and 21%. Four more cases have no calculated rate. Nearly all the rates are of silanes and germanes, and none is of Mo, W, Ru, Rh or Ir, nor of an exchange between centres, a silylation, an addition to an oxo or a transfer of O.", "In 47 random cases with a rate, most of them small, a separate search from other random starts gave one over ten times higher in 1 (2%), by 300,000 times, and over ten times lower in 2.", "DFT refines only the potential's lowest saddle for a stage, unless that fails. "], "molecules": {"Rh(C2H4)2(acac)": {"spin": "singlet", "charges_e": ["Rh +0.36"], "dipole_D": 1.29, "symmetry_number": 2}, "PH3": {"spin": "singlet", "reacting_bonds": ["P–H 1.42 Å, order 0.98"], "charges_e": ["P +0.02"], "dipole_D": 0.72, "symmetry_number": 3}, "RhH(C2H4)2(acac)(PH2)": {"spin": "singlet", "reacting_bonds": ["Rh–P 2.30 Å, order 1.06", "Rh–H 1.55 Å, order 0.74"], "charges_e": ["Rh +0.36"], "dipole_D": 2.94, "symmetry_number": 1}}, "the_parted_bond_in_the_product": "P–H 2.67 Å, order 0.03", "reaction_enthalpy_at_298_K_kJ_mol": {"ωB97M-V": 19.6, "PW6B95-D3(BJ)": 28.1, "PBE0-D3(BJ)": 19.6, "r²SCAN-D4": 11.0, "range": "17.1 kJ/mol, 87% of their mean size", "signs": "agree"}, "of_which_zero_point_kJ_mol": 5.5, "reaction_entropy_at_298_K_J_mol_K": -137.3, "ωB97M-V_reaction_free_energy_at_1_bar_kJ_mol": {"100 °C": 71.1, "200 °C": 84.9, "300 °C": 98.5, "400 °C": 111.8}, "paths": [{"whole_spin": "singlet", "tries": 248, "path": "The lowest found. A lower one may exist.", "stages": [{"saddle_between": "the reactants' complex and the product, by descents on the potential, whose saddle is like this one", "imaginary_mode_cm-1": "389i", "enthalpy_over_the_free_reactants_at_298_K_kJ_mol": {"ωB97M-V": 55.6, "PW6B95-D3(BJ)": 59.3, "PBE0-D3(BJ)": 46.6, "r²SCAN-D4": 33.7, "range": "25.6 kJ/mol, 52% of their mean size", "signs": "agree"}, "of_which_zero_point_kJ_mol": 4.4, "entropy_at_298_K_J_mol_K": -154.1, "parting": ["P–H 1.80 Å, order 0.42"], "forming": ["Rh–P 2.41 Å, order 0.71", "Rh–H 1.60 Å, order 0.54"], "charge_on_the_first_reactants_atoms_e": 0.11, "structure_Å": "Rh 0.00 0.00 0.00; C 0.13 -2.13 -0.24; H 1.20 -2.38 -0.23; H -0.42 -2.48 -1.11; C -0.53 -1.87 0.97; H -1.61 -2.03 1.07; H 0.03 -1.89 1.91; C -1.47 0.82 -1.41; H -1.16 0.59 -2.43; H -1.57 1.88 -1.16; C -2.07 -0.15 -0.62; H -2.26 -1.14 -1.03; H -2.64 0.15 0.26; C -0.76 2.91 3.27; H -1.83 2.70 3.41; H -0.27 3.03 4.25; H -0.68 3.87 2.72; C -0.13 1.82 2.43; O -0.83 1.40 1.47; C 1.18 1.40 2.77; H 1.62 1.86 3.65; C 1.97 0.45 2.13; C 3.34 0.13 2.70; H 4.10 0.36 1.94; H 3.40 -0.95 2.90; H 3.55 0.69 3.62; O 1.71 -0.23 1.07; P 1.25 1.78 -1.04; H 2.59 1.29 -1.09; H 1.10 1.77 -2.45; H 0.93 0.02 -1.30"}], "lowest_complexes_found": [{"what": "the reactants' complex", "enthalpy_over_the_free_reactants_at_298_K_kJ_mol": {"ωB97M-V": -38.5, "PW6B95-D3(BJ)": -32.8, "PBE0-D3(BJ)": -49.9, "r²SCAN-D4": -59.4, "range": "26.6 kJ/mol, 59% of their mean size", "signs": "agree"}, "entropy_at_298_K_J_mol_K": -148.9, "parting": ["P–H 1.41 Å, order 0.94"], "forming": ["Rh–P 2.18 Å, order 0.95", "Rh–H 3.08 Å, order 0.02"], "charge_on_the_first_reactants_atoms_e": -0.21}]}], "rates": {"°C": [100, 200, 300, 400], "log10_rate_constant_cm3_per_molecule_and_s": {"ωB97M-V": [-22.2, -20.4, -19.2, -18.3], "PW6B95-D3(BJ)": [-22.7, -20.8, -19.5, -18.6], "PBE0-D3(BJ)": [-21.0, -19.4, -18.4, -17.6], "r²SCAN-D4": [-19.2, -18.0, -17.2, -16.6], "range": [3.5, 2.8, 2.3, 2.0]}, "ωB97M-V_log10_chance_per_collision": [-12.8, -11.1, -9.9, -9.0], "ωB97M-V_limited_at_300_°C_by": "a saddle", "ωB97M-V_tunnelling_factor_at_the_highest_saddle": [1.1, 1.1, 1.0, 1.0]}, "doubts": ["A single product has to lose its energy in collisions, so at a reactor's low pressure the rate can be far lower, or the product may fall apart in another way."], "run_times": ["search over shapes, conformers and spins, with the learned potential OrbMol-v2, 2 runs (27 to 31 atoms): 146 to 231 s each on 16 vCPUs (AMD EPYC).", "ωB97X-D3(BJ) relaxations and vibrations, and single points in four functionals, in PySCF, 3 runs (27 to 31 atoms): 2,553 to 8,080 s each on 16 vCPUs (Intel Xeon).", "search over shapes, conformers and spins, with the learned potential OrbMol-v2 (4 atoms): 14 s on 4 vCPUs (Intel Xeon).", "ωB97X-D3(BJ) relaxations and vibrations, and single points in four functionals, in PySCF (4 atoms): 21 s on 4 vCPUs (AMD EPYC).", "search for a reaction's path, with the learned potential OrbMol-v2, 2 runs (31 atoms): 2,231 to 2,996 s each on 16 vCPUs (AMD EPYC).", "ωB97X-D3(BJ) saddle search and vibrations, and single points in four functionals, in PySCF (31 atoms): 7,161 s on 16 vCPUs (Intel Xeon).", "ωB97X-D3(BJ) relaxation of a complex, its vibrations, and single points in four functionals, in PySCF (31 atoms): 15,938 s on 16 vCPUs (Intel Xeon)."]}